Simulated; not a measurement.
{"property": "how strain changes a point defect's energies", "host": "silicon", "formula": "Si", "defect": "Ga on a site of Si paired with an interstitial Na", "symbol": "Ga_Si–Na_i", "method": "Plane-wave PAW DFT, in a supercell of 256 sites with one k-point away from Γ, Gaussian smearing of 0.01 eV and no symmetry, at 0 K and without vibrations, dispersion or spin–orbit coupling. Each charge starts from its own lowest site, structure and spin, which a search of many sites, rebonded shapes and random moves had found in r²SCAN and HSE06, without strain and with an older build. HSE06 relaxed the atoms to 0.005 eV/Å without strain, and to 0.01 at each strain of the series. DD-r²SCAN and r²SCAN each moved the atoms again, without strain. Each method has its own lattice and elastic constants, and its cutoff's middle is 390 eV in HSE06, 450 eV in DD-r²SCAN and 450 eV in r²SCAN. DD-r²SCAN is a dielectric-dependent global hybrid on r²SCAN, whose 8.5% of exact exchange is the inverse of r²SCAN's optical permittivity. G₀W₀ gives only the slope of the host's gap, on r²SCAN's orbitals and lattice and among 6×6×6 k-points, and warned that its gap or screening isn't converged. Each relaxed cell was searched for lower electronic states. A strained one starts from the unstrained structure and magnetic order, so another form may come lower under strain. Dipoles come from the stress less the perfect supercell's, averaged over the defect's own symmetry.", "known_error": "Against measurements, and as a share of their mean size, HSE06 missed the volumes of 12 dopants in Si, Ge, GaAs and diamond by 20% on average, the pressure shifts of 16 levels in Si, Ge, GaAs and InP by 19%, and the traceless dipoles of 6 defects in Si and diamond by 26%, with every clear sign right. Most of those levels' shifts are largely the band's own. No other host was checked, and so no oxide or nitride.", "definitions": "Strain and stress are positive in tension. The conventional cell's a lies along x and its b in the plane of x and y, and tensors are listed as xx, yy, zz, yz, xz and xy. The elastic dipole is minus the formation energy's slope in the strain, with the atoms' chemical potentials fixed. The relaxation volume is that energy's slope in the pressure, where 1 Å³ is 6.24 meV/GPa. It's the crystal's change of volume at a fixed number of sites. An atom's listed neighbours are only its nearest, and may leave out bonds that are over about a tenth longer. Under biaxial strain the crystal is a film on the named plane with a free face, and under uniaxial stress a bar along the named direction with free sides, both by linear elasticity. Slopes are for the printed orientation under each equivalent plane or direction. The series takes at each sign the one that lowers the energy most, as if the defect could turn.", "notes": [], "host_crystal": {"space_group": "Fd-3m", "a_b_c_Å": {"HSE06": [5.439, 5.439, 5.439], "DD-r²SCAN": [5.438, 5.438, 5.438], "r²SCAN": [5.444, 5.444, 5.444]}, "volume_per_atom_Å3": {"HSE06": 20.11, "DD-r²SCAN": 20.1, "r²SCAN": 20.17}, "bulk_modulus_GPa": {"HSE06": 98, "DD-r²SCAN": 99, "r²SCAN": 97}, "elastic_constants_in_HSE06_GPa": {"C11": 169, "C12": 63, "C44": 81}, "band_gap_eV": {"HSE06": 1.14, "DD-r²SCAN": 1.13, "r²SCAN": 0.77}, "gap_under_pressure_meV_per_GPa": {"HSE06": -17.8, "DD-r²SCAN": -17.0, "r²SCAN": -17.7, "G₀W₀": -15.4}}, "states": [{"charge": 0, "net_spin_μB": 0, "structure_in_HSE06": {"point_group_within_0.04_Å": "3m", "in_words": "One Na lies between the sites, with 1 Ga at 2.50 Å, 3 Si at 2.52 to 2.53 Å and 6 Si at 2.76 to 2.79 Å. One Ga has 4 Si at 2.33 to 2.48 Å and 1 Na at 2.50 Å, and lies 0.19 Å from a site of Si, which in the perfect crystal has 4 neighbours at a mean 2.35 Å.", "nearest_atoms_Å": ["Na -0.72 0.72 0.72", "Ga 0.72 -0.72 -0.72", "Si 2.07 -2.07 -2.07", "Si -0.77 0.77 -2.04", "Si -0.77 -2.04 0.77", "Si 2.04 0.77 0.77", "Si -2.19 2.19 -0.71", "Si -2.19 -0.71 2.19", "Si 0.71 2.19 2.19", "Si -3.51 0.75 0.75", "Si -0.75 3.51 0.75", "Si -0.75 0.75 3.51"]}, "elastic_dipole_eV": {"HSE06": [10.5, 10.5, 10.5, 0.2, -0.2, -0.2], "DD-r²SCAN": [10.4, 10.4, 10.4, 0.1, -0.1, -0.1], "r²SCAN": [10.2, 10.2, 10.2, 0.1, -0.1, -0.1]}, "relaxation_volume_Å3": {"HSE06": 17.2, "DD-r²SCAN": 16.8, "r²SCAN": 17.0}, "slopes_of_the_formation_energy": {"meV_per_%_of_biaxial_strain": {"(0 0 1), (0 1 0), (1 0 0)": {"HSE06": -132, "DD-r²SCAN": -131, "r²SCAN": -130}}, "meV_per_%_of_strain_under_uniaxial_stress": {"[1 1 0], [1 0 1], [0 1 -1]": {"HSE06": -60, "DD-r²SCAN": -60, "r²SCAN": -59}, "[1 -1 0], [1 0 -1], [0 1 1]": {"HSE06": -64, "DD-r²SCAN": -63, "r²SCAN": -62}}}}], "agreement_of_the_methods": "Each of the defect's volumes and slopes has 3 methods. Of the 4 that aren't close to zero, they agree on every sign, and their range is a median 2% of the largest size.", "series_in_HSE06": {"hydrostatic_pressure": {"volume_change_%": [-1.5, 0.0, 1.5], "pressure_GPa": [1.52, 0.0, -1.42], "band_gap_eV": [1.109, 1.136, 1.162], "charge_0": {"change_in_formation_energy_meV": [159, 0, -156], "mean_distance_from_Na_to_its_1_nearest_Ga_Å": [2.486, 2.497, 2.508], "mean_distance_from_Ga_to_its_4_nearest_Si_Å": [2.431, 2.443, 2.455]}}, "biaxial_strain_on_(0 0 1)_unless_another_is_named": {"strain_%": [-2.0, -1.0, 0.0, 1.0, 2.0], "stress_GPa": [-3.92, -1.9, 0.0, 1.8, 3.49], "volume_change_per_unit_strain": 1.26, "band_gap_eV": [0.89, 1.015, 1.136, 0.965, 0.799], "charge_0": {"change_in_formation_energy_meV": [275, 135, 0, -130, -254], "mean_distance_from_Na_to_its_1_nearest_Ga_Å": [2.479, 2.488, 2.497, 2.506, 2.515], "mean_distance_from_Ga_to_its_4_nearest_Si_Å": [2.423, 2.433, 2.443, 2.453, 2.464]}}, "uniaxial_stress_along_[1 1 0]_unless_another_is_named": {"strain_%": [-1.0, 0.0, 1.0], "stress_GPa": [-1.76, 0.0, 1.7], "volume_change_per_unit_strain": 0.59, "band_gap_eV": [1.027, 1.136, 1.048], "charge_0": {"direction": ["[1 1 0]", null, "[1 -1 0]"], "change_in_formation_energy_meV": [60, 0, -63], "mean_distance_from_Na_to_its_1_nearest_Ga_Å": [2.495, 2.497, 2.503], "mean_distance_from_Ga_to_its_4_nearest_Si_Å": [2.439, 2.443, 2.448]}}}, "run_times": ["HSE06 relaxation and search for lower states of the perfect supercell, in the DFT code (256 atoms): 30 s on one H200.", "HSE06 relaxation and search for lower states, in the DFT code (257 atoms): 47 s on one H100.", "HSE06 relaxations and searches for lower states under strain of the perfect supercell, in the DFT code, 2 runs (256 atoms): 59 to 105 s each on one H100.", "HSE06 relaxations and searches for lower states under strain of the perfect supercell, in the DFT code, 2 runs (256 atoms): 61 to 65 s each on one H200.", "HSE06 relaxations and searches for lower states under strain, in the DFT code (257 atoms): 272 s on one H100.", "DD-r²SCAN relaxation and search for lower states of the perfect supercell, in the DFT code (256 atoms): 47 s on one H200.", "DD-r²SCAN relaxation and search for lower states, in the DFT code (257 atoms): 57 s on one H100.", "r²SCAN relaxation and search for lower states of the perfect supercell, in the DFT code (256 atoms): 158 s on 16 vCPUs (AMD EPYC).", "r²SCAN relaxation and search for lower states, in the DFT code (257 atoms): 197 s on 16 vCPUs (Intel Xeon)."]}